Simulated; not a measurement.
{"subject": "Diffusion of the N interstitial along the Σ9 (221)[1-10] symmetric tilt boundary of TiN (rock salt)", "series": ["Interstitials diffusing along the Σ9 (221)[1-10] symmetric tilt boundary of TiN (rock salt), in which the moving element changes", "Diffusion of the N interstitial along grain boundaries of TiN (rock salt), in which the boundary changes"], "method": "Plane-wave PAW r²SCAN, at a cutoff of 510 eV, with no spin–orbit coupling, zero-point energy, tunnelling or entropy. The periodic cell has 272 sites and one defect, 10.8 Å from its images. Its size is fixed, as are the atoms at its second boundary, 12.6 Å away. The perfect crystal's cell has 128 sites, and meshes that are about as dense. A learned potential proposed the defect's forms and the hops between them, some of several atoms at once, within about 4.5 Å of the boundary. An optimiser of ours then relaxed on r²SCAN's forces the forms that might be lowest, and the forms and saddles of the lowest routes, aiming at 0.03 eV/Å, on 4 k-points and with a Gaussian smearing of 0.25 eV. Those runs had no spin. Hops in which atoms pass from site to site in a ring round the cell were left out. Each relaxed hop was traced from end to end, in steps that move no atom by more than about 1 Å, so a short one may have no points but its ends and its top. No frequencies were calculated. Each energy is a single point on 24 k-points, with a search for lower electronic states, extrapolated from a smearing of 0.15 eV. There the program solves a few k-points and interpolates to the rest, and the search's trials take a coarser mesh. The other methods are such single points on r²SCAN's deciding structures, on 24 k-points, scaled to their own volume of TiN: PBEsol (480 eV, lengths × 0.9931) and RPBE (480 eV, lengths × 1.01). Lengths, charges and moments are r²SCAN's. A route is a chain of hops that carries the defect on without end, at least partly along the named direction, and its migration barrier is its highest point over that defect's lowest form. Of the host's atoms only N was sent from site to site, so forms and routes with antisites weren't sought, though any that turned up count. They could raise or lower the barrier. The clean boundary has the crystal's composition, and a strongly bound defect may mean that a real one doesn't. Each migration barrier counts from the lowest state in its own cell, so where the boundary binds the mover it can have a higher one than the crystal and still carry more.", "known_errors": "In random cases without a gap, a second search, twice as hard and on another potential, changed the easiest direction's value by 0.03 eV on average (2% of the mean value), and by over 0.1 eV in 4 of 32, and the other direction's by 0.02 eV on average (1% of the mean value), and by over 0.1 eV in 3 of 32. In tests, mostly of metals' grain boundaries, a new search in a cell of about twice the area changed the easiest direction's value by 0.15 eV on average (8% of the mean value), and by over 0.1 eV in 7 of 12, and the other direction's by 0.13 eV on average (6% of the mean value), and by over 0.1 eV in 3 of 11. One ordered boundary or interface at 0 K isn't a real one, which is more disordered and has many routes.", "lab_check": "Too few measurements could be compared to pass or fail our migration barriers in conducting compounds. The mean error of r²SCAN was 1.56 eV for 3 loosely measured activation energies of guests in films of TiN (205% of their size, with all of ours too high). Such measurements disagree widely, and a film may have open gaps between its grains.", "clean_boundary": {"method": "r²SCAN", "crystal": "rock salt", "sigma": 9, "disorientation_deg": 38.94, "energy_J_m2": 2.4, "excess_volume_A": 0.6, "roomiest_hole_radius_A": 1.98, "roomiest_hole_radius_in_the_bulk_A": 1.83, "repeat_in_coincidence_cells": 2, "found_by": "A search of 5,439 trials on interatomic potentials, ranked by the learned PET-MAD, varied the grains' slide, the boundary's number of atoms and its repeat, at the crystal's composition. r²SCAN relaxed the lowest candidates, and this is the lowest of those that ended soundly, or the simplest that ties with it. Another form lies within 3% of its energy."}, "in_the_perfect_crystal": [{"defect": "the N interstitial", "searched": {"PET-MAD": {"starts": 35, "forms": 3, "paths": 204}, "r²SCAN": {"forms": 3, "paths": 4, "further_tops_looked_at": 3}}, "forms": [{"form": "A", "N_atom_farthest_off_a_site": {"neighbours_A": {"N": [1.34]}, "next_atom_beyond_those_A": 1.93, "Voronoi_volume_A3": 7.8, "from_the_nearest_N_site_A": 0.67, "Bader_charge_e": -1.05}, "over_the_lowest_form_eV": {"r²SCAN": 0.0}}, {"form": "B", "N_atom_farthest_off_a_site": {"neighbours_A": {"N": [1.34]}, "next_atom_beyond_those_A": 1.93, "Voronoi_volume_A3": 7.8, "from_the_nearest_N_site_A": 0.67, "Bader_charge_e": -1.05}, "over_the_lowest_form_eV": {"r²SCAN": 0.0}}, {"form": "C", "N_atom_farthest_off_a_site": {"neighbours_A": {"Ti": [1.86, 1.86, 1.86, 1.87], "N": [2.14, 2.14, 2.14, 2.14]}, "next_atom_beyond_those_A": 3.5, "Voronoi_volume_A3": 6.8, "from_the_nearest_N_site_A": 1.83, "Bader_charge_e": -1.23}, "host_atoms_well_off_their_sites": 1, "over_the_lowest_form_eV": {"r²SCAN": 0.64}}], "main_hops": [{"hop": 1, "between_forms": ["B", "C"], "atoms_that_move_A": [["N", 1.34]], "N_at_the_top": {"neighbours_A": {"N": [1.69, 2.25, 2.25, 2.25], "Ti": [1.87, 1.87, 1.87, 2.16]}, "next_atom_beyond_those_A": 3.2, "Voronoi_volume_A3": 6.9, "Bader_charge_e": -1.08}, "top_over_its_two_ends_eV": {"r²SCAN": [1.24, 0.6]}, "top_over_the_lowest_form_eV": {"r²SCAN": 1.24}}], "lowest_route_in_any_direction": {"hops_in_a_repeat": 2, "repeat_A": 3.0, "highest_hop": 1, "migration_barrier_eV": {"r²SCAN": 1.24, "PBEsol": 1.22, "RPBE": 1.18}}}], "at_the_boundary": [{"defect": "the N interstitial", "searched": {"PET-MAD": {"starts": 181, "forms": 86, "paths": 916}, "r²SCAN": {"forms": 22, "paths": 8, "further_tops_looked_at": 18}}, "forms": [{"form": "A", "N_atom_farthest_off_a_site": {"height_A": 1.07, "neighbours_A": {"Ti": [1.89, 1.9, 2.03, 2.06], "N": [2.15]}, "next_atom_beyond_those_A": 2.7, "Voronoi_volume_A3": 9.8, "from_the_nearest_N_site_A": 1.76, "Bader_charge_e": -1.44}, "host_atoms_well_off_their_sites": 1, "over_the_lowest_form_eV": {"r²SCAN": 0.0}}, {"form": "B", "N_atom_farthest_off_a_site": {"height_A": 0.71, "neighbours_A": {"N": [1.43]}, "next_atom_beyond_those_A": 2.07, "Voronoi_volume_A3": 9.2, "from_the_nearest_N_site_A": 1.4, "Bader_charge_e": -1.12}, "host_atoms_well_off_their_sites": 1, "over_the_lowest_form_eV": {"r²SCAN": 0.15}}, {"form": "C", "N_atom_farthest_off_a_site": {"height_A": 0.71, "neighbours_A": {"N": [1.43]}, "next_atom_beyond_those_A": 2.08, "Voronoi_volume_A3": 9.4, "from_the_nearest_N_site_A": 1.4, "Bader_charge_e": -1.14}, "host_atoms_well_off_their_sites": 2, "over_the_lowest_form_eV": {"r²SCAN": 0.21}}, {"form": "D", "N_atom_farthest_off_a_site": {"height_A": 0.51, "neighbours_A": {"Ti": [1.88, 1.88, 1.96, 2.12], "N": [2.27]}, "next_atom_beyond_those_A": 2.36, "Voronoi_volume_A3": 9.6, "from_the_nearest_N_site_A": 2.01, "Bader_charge_e": -1.39}, "host_atoms_well_off_their_sites": 1, "over_the_lowest_form_eV": {"r²SCAN": 1.37}}, {"form": "E", "N_atom_farthest_off_a_site": {"height_A": 0.51, "neighbours_A": {"Ti": [1.86, 1.88, 1.97, 2.12], "N": [2.27]}, "next_atom_beyond_those_A": 2.36, "Voronoi_volume_A3": 9.6, "from_the_nearest_N_site_A": 2.0, "Bader_charge_e": -1.39}, "host_atoms_well_off_their_sites": 2, "over_the_lowest_form_eV": {"r²SCAN": 1.38}}, {"form": "F", "N_atom_farthest_off_a_site": {"height_A": 0.49, "neighbours_A": {"Ti": [1.86, 1.88, 1.99, 2.12], "N": [2.26]}, "next_atom_beyond_those_A": 2.4, "Voronoi_volume_A3": 9.6, "from_the_nearest_N_site_A": 1.97, "Bader_charge_e": -1.4}, "host_atoms_well_off_their_sites": 2, "over_the_lowest_form_eV": {"r²SCAN": 1.41}}], "main_hops": [{"hop": 1, "between_forms": ["C", "B"], "atoms_that_move_A": [["N", 1.34]], "N_at_the_top": {"height_A": 0.0, "neighbours_A": {"Ti": [1.93]}, "next_atom_beyond_those_A": 2.42, "Voronoi_volume_A3": 12.7, "Bader_charge_e": -1.69}, "top_over_its_two_ends_eV": {"r²SCAN": [0.4, 0.46]}, "top_over_the_lowest_form_eV": {"r²SCAN": 0.61}}, {"hop": 2, "between_forms": ["F", "E"], "atoms_that_move_A": [["N", 1.12]], "N_at_the_top": {"height_A": 0.08, "neighbours_A": {"Ti": [1.79, 1.8, 1.9]}, "next_atom_beyond_those_A": 2.45, "Voronoi_volume_A3": 10.1, "Bader_charge_e": -1.33}, "top_over_its_two_ends_eV": {"r²SCAN": [0.15, 0.19]}, "top_over_the_lowest_form_eV": {"r²SCAN": 1.56}}, {"hop": 3, "between_forms": ["E", "D"], "atoms_that_move_A": [["N", 1.4]], "N_at_the_top": {"height_A": 0.02, "neighbours_A": {"Ti": [1.93]}, "next_atom_beyond_those_A": 2.42, "Voronoi_volume_A3": 13.0, "Bader_charge_e": -1.69}, "top_over_its_two_ends_eV": {"r²SCAN": [0.48, 0.49]}, "top_over_the_lowest_form_eV": {"r²SCAN": 1.86}}, {"hop": 4, "between_forms": ["C", "B"], "atoms_that_move_A": [["N", 2.99]], "N_at_the_top": {"height_A": 0.65, "neighbours_A": {"Ti": [1.73, 1.98, 2.1], "N": [2.24, 2.38, 2.41]}, "next_atom_beyond_those_A": 2.8, "Voronoi_volume_A3": 10.5, "Bader_charge_e": -1.36}, "top_over_its_two_ends_eV": {"r²SCAN": [2.67, 2.73]}, "top_over_the_lowest_form_eV": {"r²SCAN": 2.88}}, {"hop": 5, "between_forms": ["B", "D"], "atoms_that_move_A": [["N", 2.61], ["N", 2.02]], "N_at_the_top": {"height_A": 1.4, "neighbours_A": {"Ti": [1.83, 1.84, 1.97, 2.12], "N": [2.33, 2.38]}, "next_atom_beyond_those_A": 2.64, "Voronoi_volume_A3": 9.6, "Bader_charge_e": -1.51}, "top_over_its_two_ends_eV": {"r²SCAN": [2.83, 1.61]}, "top_over_the_lowest_form_eV": {"r²SCAN": 2.98}}, {"hop": 6, "between_forms": ["B", "F"], "atoms_that_move_A": [["N", 3.18], ["N", 2.98]], "N_at_the_top": {"height_A": 0.21, "neighbours_A": {"Ti": [1.81, 2.03, 2.11]}, "next_atom_beyond_those_A": 2.32, "Voronoi_volume_A3": 10.5, "Bader_charge_e": -1.45}, "top_over_its_two_ends_eV": {"r²SCAN": [3.13, 1.87]}, "top_over_the_lowest_form_eV": {"r²SCAN": 3.28}}], "lowest_route_along_[1-10]": {"hops_in_a_repeat": 4, "repeat_A": {"[1-10]": 5.99, "[11-4]": 0.0}, "highest_hop": 4, "migration_barrier_eV": {"r²SCAN": 2.88, "PBEsol": 3.13, "RPBE": 2.57}}, "lowest_route_along_[11-4]": {"hops_in_a_repeat": 4, "repeat_A": {"[1-10]": 0.0, "[11-4]": 8.98}, "highest_hop": 6, "migration_barrier_eV": {"r²SCAN": 3.28, "PBEsol": 3.43, "RPBE": 2.94}}}], "result": {"in the perfect crystal": {"migration_barrier_eV": {"r²SCAN": 1.24, "PBEsol": 1.22, "RPBE": 1.18}}, "along [1-10]": {"migration_barrier_eV": {"r²SCAN": 2.88, "PBEsol": 3.13, "RPBE": 2.57}}, "along [11-4]": {"migration_barrier_eV": {"r²SCAN": 3.28, "PBEsol": 3.43, "RPBE": 2.94}}, "segregation_energy_eV_negative_if_bound": {"r²SCAN": -5.38, "PBEsol": -5.28, "RPBE": -4.77}, "easiest_top_over_the_lowest_state_in_the_perfect_crystal_eV": {"r²SCAN": -2.5, "PBEsol": -2.15, "RPBE": -2.2}, "easiest_direction_less_the_perfect_crystal_eV": {"r²SCAN": 1.64, "PBEsol": 1.91, "RPBE": 1.39}, "agreement": "The methods agree on the sign. In r²SCAN, PBEsol and RPBE the migration barrier is higher along the boundary. They span 0.52 eV, or 27% of the largest.", "with_the_segregation_energy_counted": {"about": "That difference plus the segregation energy is the change in the activation energy of the flux that this defect carries, while it's dilute and in equilibrium with the perfect crystal. A strongly bound one soon fills its sites, and then gains less. Another defect may carry more.", "easiest_direction_less_the_perfect_crystal_eV": {"r²SCAN": -3.74, "PBEsol": -3.37, "RPBE": -3.38}, "agreement": "The methods agree on the sign. In r²SCAN, PBEsol and RPBE that flux has a lower activation energy along the boundary. They span 0.37 eV, or 10% of the largest."}, "log10_rates": {"about": "The common logarithm of (kT/h) exp(−E/kT), per second, with that migration barrier as E. The prefactor is assumed, and entropies and correlation are left out, so it may be off by a few powers of ten. It's for a defect that is already there.", "at_100_C": {"easiest direction": {"r²SCAN": -26.0, "PBEsol": -29.4, "RPBE": -21.8, "spread": 7.6}, "perfect crystal": {"r²SCAN": -3.9, "PBEsol": -3.6, "RPBE": -3.0, "spread": 0.9}}, "at_400_C": {"easiest direction": {"r²SCAN": -8.4, "PBEsol": -10.3, "RPBE": -6.1, "spread": 4.2}, "perfect crystal": {"r²SCAN": 3.9, "PBEsol": 4.0, "RPBE": 4.3, "spread": 0.4}}}}, "structures": {"of": "the N interstitial, at the boundary, relaxed in r²SCAN", "cell_A": [[5.9852, 8.9778, 0.0], [-5.9852, 8.9778, 0.0], [0.0, 0.0, 25.1894]], "boundary_at_z_A": 12.59, "symbols": "Ti Ti Ti Ti Ti Ti Ti Ti Ti Ti Ti Ti Ti Ti Ti Ti N N N N N N N N N N N N N N N N Ti Ti Ti Ti Ti Ti Ti Ti Ti Ti Ti Ti Ti Ti Ti Ti Ti Ti Ti Ti Ti Ti Ti Ti Ti Ti Ti Ti Ti Ti Ti Ti Ti Ti Ti Ti Ti Ti Ti Ti Ti Ti Ti Ti Ti Ti Ti Ti Ti Ti Ti Ti Ti Ti Ti Ti Ti Ti Ti Ti Ti Ti Ti Ti Ti Ti Ti Ti Ti Ti Ti Ti Ti Ti Ti Ti Ti Ti Ti Ti Ti Ti Ti Ti Ti Ti Ti Ti Ti Ti Ti Ti Ti Ti Ti Ti Ti Ti Ti Ti Ti Ti Ti Ti Ti Ti Ti Ti Ti Ti Ti Ti Ti Ti Ti Ti Ti Ti Ti Ti N N N N N N N N N N N N N N N N N N N N N N N N N N N N N N N N N N N N N N N N N N N N N N N N N N N N N N N N N N N N N N N N N N N N N N N N N N N N N N N N N N N N N N N N N N N N N N N N N N N N N N N N N N N N N N N N N N N N N N N N N", "lowest_form_A": [[4.51, 8.87, 0.07], [3.05, 2.56, 0.81], [1.46, 4.84, 1.36], [4.5, 5.07, 1.37], [1.5, 5.07, 23.82], [4.45, 4.84, 23.83], [0.05, 2.56, 24.38], [1.52, 8.87, 25.12], [4.51, 17.85, 0.07], [3.05, 11.54, 0.81], [1.46, 13.82, 1.36], [4.5, 14.05, 1.37], [1.5, 14.05, 23.82], [4.45, 13.82, 23.83], [0.05, 11.54, 24.38], [1.52, 17.85, 25.12], [2.98, 4.45, 0.02], [4.49, 6.99, 0.69], [3.0, 0.48, 1.34], [0.03, 0.4, 1.38], [3.02, 0.4, 23.81], [0.0, 0.48, 23.84], [1.49, 6.99, 24.5], [5.97, 4.45, 25.17], [2.98, 13.43, 0.02], [4.49, 15.97, 0.69], [3.0, 9.46, 1.34], [0.03, 9.38, 1.38], [3.02, 9.38, 23.81], [0.0, 9.46, 23.84], [1.49, 15.97, 24.5], [5.97, 13.43, 25.17], [5.93, 7.45, 2.13], [3.05, 7.5, 2.13], [1.48, 1.0, 2.69], [4.52, 1.02, 2.72], [5.98, 3.47, 3.4], [2.99, 3.53, 3.53], [1.49, 5.98, 4.15], [4.49, 5.97, 4.17], [0.0, 8.48, 4.86], [2.99, 8.48, 4.88], [4.49, 2.0, 5.57], [1.5, 2.0, 5.57], [0.01, 4.48, 6.26], [2.99, 4.51, 6.31], [1.5, 6.99, 7.0], [4.49, 6.99, 7.0], [0.01, 0.51, 7.68], [2.98, 0.5, 7.67], [4.5, 3.03, 8.35], [1.49, 3.01, 8.39], [-0.0, 5.46, 9.05], [3.0, 5.52, 9.17], [4.46, 7.96, 9.86], [1.52, 7.98, 9.88], [5.94, 1.48, 10.38], [3.04, 1.54, 10.36], [4.48, 3.98, 11.2], [1.53, 4.15, 11.23], [5.94, 6.42, 11.79], [4.48, 0.24, 12.57], [1.48, 0.12, 12.66], [2.98, 6.38, 13.43], [4.53, 3.99, 13.99], [1.47, 3.91, 13.98], [2.98, 1.49, 14.71], [0.06, 1.52, 14.76], [4.51, 7.98, 15.3], [1.47, 7.95, 15.33], [0.01, 5.5, 16.02], [2.99, 5.46, 16.17], [4.49, 2.99, 16.82], [1.48, 3.0, 16.81], [6.01, 0.49, 17.51], [2.98, 0.49, 17.53], [1.49, 6.98, 18.19], [4.5, 6.98, 18.19], [5.98, 4.5, 18.88], [3.0, 4.47, 18.93], [1.5, 1.99, 19.62], [4.49, 1.98, 19.62], [5.98, 8.48, 20.3], [2.99, 8.48, 20.32], [1.49, 5.96, 21.02], [4.48, 5.98, 21.04], [5.99, 3.52, 21.66], [2.99, 3.46, 21.78], [1.53, 1.01, 22.47], [4.47, 0.99, 22.5], [0.06, 7.5, 23.06], [2.94, 7.44, 23.06], [5.93, 16.42, 2.13], [3.05, 16.48, 2.13], [1.48, 9.98, 2.69], [4.52, 10.0, 2.72], [5.98, 12.45, 3.4], [3.0, 12.5, 3.53], [1.49, 14.96, 4.15], [4.49, 14.94, 4.17], [0.01, 17.46, 4.86], [2.99, 17.46, 4.89], [4.49, 10.97, 5.58], [1.49, 10.97, 5.57], [0.01, 13.46, 6.25], [2.99, 13.49, 6.31], [1.5, 15.97, 7.0], [4.49, 15.97, 7.0], [0.02, 9.47, 7.65], [2.99, 9.49, 7.7], [4.5, 12.0, 8.4], [1.52, 11.99, 8.4], [0.01, 14.44, 9.04], [3.0, 14.5, 9.18], [4.46, 16.95, 9.86], [1.5, 16.96, 9.89], [5.92, 10.46, 10.44], [3.05, 10.52, 10.43], [4.48, 12.89, 11.22], [1.53, 13.12, 11.23], [5.94, 15.42, 11.78], [4.47, 9.09, 12.52], [1.48, 9.1, 12.66], [2.93, 15.39, 13.41], [4.53, 13.12, 13.97], [1.5, 12.89, 13.98], [2.94, 10.44, 14.76], [0.01, 10.53, 14.71], [4.51, 16.94, 15.31], [1.46, 16.94, 15.34], [-0.0, 14.5, 16.01], [2.99, 14.43, 16.15], [4.49, 11.97, 16.76], [1.51, 11.98, 16.81], [5.96, 9.46, 17.49], [3.02, 9.46, 17.52], [1.51, 15.96, 18.19], [4.49, 15.97, 18.19], [5.98, 13.49, 18.88], [3.0, 13.45, 18.93], [1.49, 10.97, 19.62], [4.49, 10.97, 19.61], [5.98, 17.45, 20.3], [3.0, 17.45, 20.33], [1.5, 14.94, 21.02], [4.48, 14.95, 21.04], [5.98, 12.5, 21.66], [2.99, 12.44, 21.79], [1.53, 9.99, 22.47], [4.47, 9.97, 22.5], [0.06, 16.47, 23.06], [2.94, 16.42, 23.06], [1.55, 2.98, 2.07], [4.43, 3.01, 2.08], [2.97, 5.49, 2.76], [0.01, 5.47, 2.76], [4.49, 7.99, 3.48], [1.5, 7.98, 3.48], [3.0, 1.5, 4.16], [0.01, 1.5, 4.16], [1.49, 3.99, 4.88], [4.5, 3.99, 4.88], [2.99, 6.49, 5.58], [0.0, 6.48, 5.59], [1.49, 0.0, 6.27], [4.49, 0.0, 6.28], [2.99, 2.5, 6.97], [-0.0, 2.5, 6.98], [4.48, 5.01, 7.68], [1.5, 5.0, 7.7], [2.99, 7.49, 8.41], [5.98, 7.49, 8.42], [1.48, 1.0, 9.06], [4.49, 0.99, 9.03], [2.98, 3.52, 9.79], [0.02, 3.49, 9.82], [4.55, 5.98, 10.51], [1.44, 6.01, 10.52], [2.96, 8.6, 11.2], [5.99, 8.51, 11.25], [4.48, 1.99, 13.66], [0.02, 4.53, 12.58], [3.01, 4.48, 12.62], [1.48, 1.98, 13.33], [2.99, 8.48, 13.94], [5.96, 8.57, 13.98], [4.43, 5.98, 14.68], [1.56, 5.97, 14.69], [2.99, 3.49, 15.42], [6.0, 3.51, 15.42], [1.47, 0.98, 16.12], [4.49, 0.97, 16.16], [2.99, 7.48, 16.77], [5.98, 7.48, 16.78], [4.5, 4.99, 17.5], [1.49, 4.99, 17.5], [2.99, 2.49, 18.21], [5.99, 2.49, 18.22], [4.49, -0.0, 18.91], [1.49, -0.01, 18.91], [2.99, 6.48, 19.6], [5.98, 6.48, 19.61], [1.51, 3.98, 20.31], [4.48, 3.98, 20.31], [3.0, 1.49, 21.03], [0.0, 1.49, 21.03], [4.49, 7.98, 21.71], [1.5, 7.98, 21.71], [3.0, 5.47, 22.43], [5.96, 5.49, 22.43], [1.44, 3.0, 23.11], [4.54, 2.98, 23.12], [1.55, 11.96, 2.07], [4.43, 11.98, 2.08], [2.97, 14.47, 2.76], [0.01, 14.45, 2.76], [4.49, 16.96, 3.48], [1.5, 16.96, 3.48], [3.0, 10.48, 4.16], [0.01, 10.48, 4.16], [1.49, 12.97, 4.88], [4.5, 12.96, 4.88], [2.99, 15.46, 5.58], [0.0, 15.46, 5.59], [1.5, 8.98, 6.28], [4.49, 8.98, 6.28], [3.0, 11.48, 6.98], [0.01, 11.48, 6.98], [4.48, 13.98, 7.69], [1.51, 13.98, 7.7], [2.98, 16.47, 8.41], [5.99, 16.47, 8.42], [1.51, 9.98, 9.06], [4.49, 9.98, 9.09], [2.99, 12.49, 9.82], [0.03, 12.48, 9.79], [4.55, 14.96, 10.52], [1.45, 14.98, 10.52], [2.98, 17.6, 11.2], [5.97, 17.5, 11.25], [4.5, 10.97, 11.87], [0.0, 13.47, 12.57], [3.01, 13.5, 12.62], [1.52, 10.96, 13.33], [3.0, 17.46, 13.94], [5.97, 17.53, 13.99], [4.43, 14.97, 14.68], [1.55, 14.95, 14.68], [3.02, 12.46, 15.37], [5.97, 12.48, 15.38], [1.52, 9.95, 16.12], [4.49, 9.97, 16.1], [2.99, 16.45, 16.77], [5.98, 16.45, 16.78], [4.5, 13.96, 17.49], [1.48, 13.97, 17.5], [3.0, 11.47, 18.21], [5.98, 11.47, 18.21], [4.49, 8.96, 18.92], [1.5, 8.97, 18.91], [2.99, 15.46, 19.6], [5.98, 15.46, 19.61], [1.51, 12.96, 20.31], [4.48, 12.96, 20.32], [3.0, 10.47, 21.03], [0.0, 10.47, 21.03], [4.49, 16.95, 21.71], [1.5, 16.96, 21.71], [3.0, 14.45, 22.43], [5.96, 14.47, 22.43], [1.44, 11.98, 23.11], [4.54, 11.96, 23.12], [4.49, 1.99, 11.52]], "top_of_the_easiest_route_A": [[4.51, 8.87, 0.07], [3.05, 2.56, 0.81], [1.46, 4.84, 1.36], [4.5, 5.07, 1.37], [1.5, 5.07, 23.82], [4.45, 4.84, 23.83], [0.05, 2.56, 24.38], [1.52, 8.87, 25.12], [4.51, 17.85, 0.07], [3.05, 11.54, 0.81], [1.46, 13.82, 1.36], [4.5, 14.05, 1.37], [1.5, 14.05, 23.82], [4.45, 13.82, 23.83], [0.05, 11.54, 24.38], [1.52, 17.85, 25.12], [2.98, 4.45, 0.02], [4.49, 6.99, 0.69], [3.0, 0.48, 1.34], [0.03, 0.4, 1.38], [3.02, 0.4, 23.81], [0.0, 0.48, 23.84], [1.49, 6.99, 24.5], [5.97, 4.45, 25.17], [2.98, 13.43, 0.02], [4.49, 15.97, 0.69], [3.0, 9.46, 1.34], [0.03, 9.38, 1.38], [3.02, 9.38, 23.81], [0.0, 9.46, 23.84], [1.49, 15.97, 24.5], [5.97, 13.43, 25.17], [5.94, 7.44, 2.13], [3.06, 7.5, 2.13], [1.48, 0.99, 2.69], [4.52, 1.01, 2.72], [5.98, 3.46, 3.4], [3.0, 3.52, 3.53], [1.49, 5.97, 4.15], [4.49, 5.96, 4.17], [0.01, 8.47, 4.86], [2.99, 8.46, 4.88], [4.49, 1.98, 5.57], [1.5, 1.98, 5.57], [0.01, 4.46, 6.26], [2.99, 4.5, 6.31], [1.5, 6.97, 7.0], [4.5, 6.97, 7.0], [0.03, 0.49, 7.69], [3.0, 0.47, 7.66], [4.47, 3.02, 8.37], [1.5, 3.0, 8.39], [0.0, 5.43, 9.03], [2.99, 5.46, 9.18], [4.47, 7.92, 9.86], [1.54, 7.92, 9.9], [6.0, 1.5, 10.22], [2.95, 1.48, 10.29], [4.5, 4.09, 11.23], [1.54, 4.05, 11.24], [5.98, 6.45, 11.82], [4.6, 0.22, 12.59], [1.49, 0.13, 12.66], [3.0, 6.42, 13.44], [4.5, 3.99, 14.0], [1.47, 3.94, 13.99], [2.97, 1.5, 14.69], [0.05, 1.54, 14.76], [4.52, 8.01, 15.32], [1.47, 7.98, 15.31], [0.01, 5.53, 16.02], [2.98, 5.5, 16.18], [4.48, 3.02, 16.82], [1.48, 3.02, 16.82], [6.0, 0.51, 17.5], [2.99, 0.51, 17.52], [1.49, 7.0, 18.2], [4.49, 7.0, 18.19], [5.98, 4.52, 18.89], [2.99, 4.49, 18.93], [1.5, 2.0, 19.62], [4.49, 2.0, 19.62], [5.98, 8.48, 20.31], [2.99, 8.49, 20.33], [1.49, 5.97, 21.03], [4.48, 5.99, 21.04], [5.99, 3.53, 21.66], [2.99, 3.47, 21.78], [1.53, 1.02, 22.47], [4.47, 1.0, 22.5], [0.06, 7.5, 23.06], [2.94, 7.45, 23.06], [5.93, 16.42, 2.13], [3.05, 16.47, 2.13], [1.48, 9.97, 2.69], [4.53, 9.99, 2.73], [5.98, 12.44, 3.4], [3.0, 12.5, 3.53], [1.49, 14.95, 4.15], [4.49, 14.94, 4.17], [0.0, 17.44, 4.85], [2.99, 17.45, 4.88], [4.48, 10.96, 5.57], [1.5, 10.95, 5.56], [0.01, 13.44, 6.25], [2.99, 13.47, 6.3], [1.5, 15.94, 7.01], [4.49, 15.95, 6.99], [-0.0, 9.44, 7.65], [3.0, 9.46, 7.68], [4.5, 11.98, 8.39], [1.54, 12.0, 8.37], [0.01, 14.43, 9.03], [3.0, 14.47, 9.17], [4.45, 16.91, 9.87], [1.49, 16.92, 9.88], [5.92, 10.44, 10.45], [3.08, 10.48, 10.4], [4.46, 12.85, 11.22], [1.52, 13.11, 11.23], [5.93, 15.29, 11.74], [4.44, 9.08, 12.53], [1.36, 9.24, 12.59], [2.92, 15.43, 13.42], [4.52, 13.14, 13.98], [1.49, 12.94, 13.99], [2.94, 10.46, 14.79], [-0.02, 10.59, 14.74], [4.48, 16.96, 15.32], [1.45, 16.96, 15.36], [-0.01, 14.52, 16.02], [3.0, 14.46, 16.17], [4.5, 11.99, 16.79], [1.51, 12.01, 16.82], [5.96, 9.49, 17.5], [3.0, 9.48, 17.53], [1.5, 15.98, 18.19], [4.48, 15.98, 18.19], [5.98, 13.5, 18.88], [3.0, 13.46, 18.94], [1.49, 10.98, 19.62], [4.49, 10.98, 19.62], [5.98, 17.46, 20.3], [3.0, 17.46, 20.33], [1.49, 14.95, 21.02], [4.48, 14.96, 21.04], [5.98, 12.51, 21.66], [2.98, 12.45, 21.79], [1.53, 10.0, 22.47], [4.47, 9.98, 22.5], [0.06, 16.48, 23.06], [2.94, 16.43, 23.06], [1.55, 2.98, 2.07], [4.43, 3.0, 2.08], [2.97, 5.49, 2.76], [0.01, 5.47, 2.76], [4.49, 7.98, 3.47], [1.5, 7.97, 3.48], [3.0, 1.49, 4.15], [0.01, 1.49, 4.16], [1.49, 3.98, 4.87], [4.5, 3.97, 4.88], [2.99, 6.47, 5.58], [0.0, 6.47, 5.59], [1.49, -0.02, 6.27], [4.49, -0.02, 6.26], [2.99, 2.48, 6.97], [0.0, 2.48, 6.98], [4.48, 4.99, 7.68], [1.51, 4.98, 7.69], [3.0, 7.46, 8.41], [5.99, 7.48, 8.42], [1.5, 0.98, 9.07], [4.46, 0.97, 9.04], [3.01, 3.47, 9.84], [0.02, 3.46, 9.81], [4.55, 5.95, 10.52], [1.45, 5.93, 10.51], [2.94, 8.58, 11.21], [5.99, 8.5, 11.25], [4.38, 2.07, 13.55], [0.01, 4.46, 12.59], [3.0, 4.5, 12.62], [1.46, 2.0, 13.34], [2.97, 8.51, 13.94], [5.96, 8.6, 13.98], [4.42, 6.01, 14.69], [1.55, 6.0, 14.68], [2.98, 3.52, 15.44], [5.98, 3.54, 15.42], [1.47, 1.01, 16.13], [4.49, 1.01, 16.13], [2.98, 7.51, 16.78], [5.98, 7.5, 16.79], [4.49, 5.01, 17.5], [1.48, 5.01, 17.51], [2.99, 2.51, 18.22], [5.98, 2.51, 18.22], [4.49, 0.01, 18.91], [1.49, 0.01, 18.92], [2.99, 6.49, 19.61], [5.98, 6.49, 19.61], [1.5, 3.99, 20.31], [4.48, 4.0, 20.32], [3.0, 1.5, 21.03], [0.0, 1.5, 21.03], [4.49, 7.99, 21.71], [1.5, 7.99, 21.72], [3.0, 5.48, 22.43], [5.96, 5.5, 22.44], [1.44, 3.01, 23.11], [4.54, 2.98, 23.12], [1.55, 11.95, 2.06], [4.43, 11.98, 2.08], [2.97, 14.46, 2.75], [0.01, 14.45, 2.76], [4.49, 16.95, 3.48], [1.5, 16.95, 3.48], [3.0, 10.46, 4.16], [0.01, 10.46, 4.16], [1.49, 12.96, 4.87], [4.5, 12.95, 4.88], [2.99, 15.45, 5.58], [0.0, 15.45, 5.59], [1.51, 8.96, 6.27], [4.5, 8.96, 6.28], [3.01, 11.46, 6.97], [0.01, 11.46, 6.97], [4.48, 13.96, 7.68], [1.51, 13.97, 7.68], [2.99, 16.44, 8.41], [5.98, 16.43, 8.41], [1.55, 9.93, 9.03], [4.5, 9.94, 9.08], [2.98, 12.46, 9.81], [0.02, 12.48, 9.77], [4.54, 14.92, 10.5], [1.46, 14.96, 10.52], [3.02, 17.64, 11.22], [5.98, 17.26, 11.22], [4.48, 10.94, 11.85], [0.01, 13.49, 12.59], [3.01, 13.5, 12.62], [1.63, 11.03, 13.49], [2.99, 17.49, 13.96], [5.98, 17.58, 13.99], [4.43, 15.0, 14.68], [1.55, 14.98, 14.7], [3.02, 12.49, 15.4], [5.97, 12.5, 15.39], [1.5, 9.98, 16.12], [4.5, 9.99, 16.13], [2.99, 16.48, 16.78], [5.98, 16.48, 16.78], [4.5, 13.99, 17.5], [1.48, 13.99, 17.51], [3.0, 11.49, 18.22], [5.98, 11.48, 18.23], [4.49, 8.98, 18.93], [1.5, 8.99, 18.92], [2.99, 15.47, 19.6], [5.98, 15.47, 19.61], [1.51, 12.97, 20.31], [4.48, 12.98, 20.32], [3.0, 10.48, 21.03], [0.0, 10.48, 21.04], [4.49, 16.96, 21.71], [1.5, 16.97, 21.71], [3.0, 14.45, 22.43], [5.96, 14.47, 22.44], [1.44, 11.98, 23.11], [4.54, 11.96, 23.12], [5.86, 1.6, 11.94]]}, "run_times": ["search for forms and paths on the learned potential PET-MAD, 2 runs (129 to 273 atoms): 46 to 10,394 s each on 16 vCPUs (AMD EPYC, Intel Xeon).", "r²SCAN relaxations of forms, paths and saddles in the DFT code, 23 runs (129 to 273 atoms): 23 to 218 s each on one H100.", "force constants on the learned potential PET-MAD, from which DFT's optimiser starts, 21 runs (129 to 273 atoms): 42 to 252 s each on 8 vCPUs (AMD EPYC, AMD EPYC 9755, Intel Xeon).", "search for forms and paths on the learned potential PET-MAD, 19 runs (129 to 273 atoms): 2 to 4,934 s each on 8 vCPUs (AMD EPYC, Intel Xeon).", "r²SCAN relaxations of forms, paths and saddles in the DFT code, 2 runs (273 atoms): 1,117 to 3,635 s each on 16 vCPUs (AMD EPYC).", "r²SCAN single point, with a search for lower electronic states, in the DFT code, 28 runs (129 to 273 atoms): 29 to 102 s each on one H100.", "PBEsol stresses of the perfect crystal, for its lattice, in the DFT code (2 atoms): 5 s on 16 vCPUs (AMD EPYC).", "PBEsol single point, with a search for lower electronic states, in the DFT code, 16 runs (129 to 273 atoms): 19 to 52 s each on one H100.", "RPBE stresses of the perfect crystal, for its lattice, in the DFT code (2 atoms): 5 s on 16 vCPUs (AMD EPYC).", "RPBE single point, with a search for lower electronic states, in the DFT code, 16 runs (129 to 273 atoms): 18 to 57 s each on one H100.", "r²SCAN relaxations of forms, paths and saddles in the DFT code, 9 runs (129 atoms): 230 to 3,890 s each on 8 vCPUs (Intel Xeon).", "r²SCAN single point, with a search for lower electronic states, in the DFT code (128 atoms): 316 s on 16 vCPUs (AMD EPYC).", "PBEsol single point, with a search for lower electronic states, in the DFT code (128 atoms): 151 s on 16 vCPUs (AMD EPYC).", "RPBE single point, with a search for lower electronic states, in the DFT code (128 atoms): 141 s on 16 vCPUs (AMD EPYC)."]}